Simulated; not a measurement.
{"series": "Adsorption of compounds of Zr on hydroxylated wurtzite ZnO(0001), with 5.6 bridging OH per nm²", "what_changes": "the ligands", "about": "These values are gathered from the members' own records, and the series may have further members that aren't given here. A pair of members is compared in the methods that have both. The methods disagree on it if two put it in opposite orders, each by more than any stated margin, and it's otherwise too close to tell if one is within that margin. Signs are counted likewise. A percentage is null where the mean size is within the margin. Agreement between methods doesn't show that they're right.", "quantities": [{"quantity": "adsorption energy, in eV", "methods_and_checks": ["Plane-wave PAW DFT, with one adsorbate in a periodic slab's cell. A learned potential proposed the poses, r²SCAN+rVV10 relaxed the best, and the other functionals took its lowest structure, which they relaxed again on metals and left as it was elsewhere, so another form may be lower in them. Each value is for the lowest structure found in which the adsorbate stays whole, counted from the clean slab and the free adsorbate, and is negative for binding. A member that reacted in every start, or in effect in its lowest structure, is missing. Reactions weren't searched for and no barrier was calculated, so a member with no remark on a lower product may be only metastable too. Members can also differ in their cell, as each one's coverage shows, and unlike surfaces in their slab's thickness and in how fully they're ended."], "members": [{"member": "ZrCl4", "note": "0.9 per nm²; Zr bonded to the surface's O at 1.83 Å, with 7 Zn–O and 1 O–H bonds of the slab opened; its class is unchecked against measurements", "r²SCAN+rVV10": -3.92, "rev-vdW-DF2": -3.45, "RPBE-D3": -3.55, "HSE06-D3": -4.25, "ωB97M-V": -3.97}, {"member": "Zr(NMe2)4", "note": "0.9 per nm²; Zr bonded to the surface's O at 2.24 Å, with 6 Zn–O bonds of the slab opened; its class is unchecked against measurements", "r²SCAN+rVV10": -3.35, "rev-vdW-DF2": -2.7, "RPBE-D3": -3.31, "HSE06-D3": -3.29, "ωB97M-V": -3.49}, {"member": "ZrCp(NMe2)3", "note": "0.9 per nm²; Zr bonded to the surface's O at 2.22 Å, hydrogen-bonded, with 1 Zr–N bond much stretched, with 5 Zn–O bonds of the slab opened; its class is unchecked against measurements; its own record has a doubt", "r²SCAN+rVV10": -2.39, "rev-vdW-DF2": -1.95, "RPBE-D3": -2.34, "HSE06-D3": -2.41, "ωB97M-V": -2.47}, {"member": "Zr(NEtMe)4", "note": "0.7 per nm²; Zr bonded to the surface's O at 2.21 Å, with 1 Zr–N bond much stretched, with 3 Zn–O bonds of the slab opened; its class is unchecked against measurements; its own record has a doubt", "r²SCAN+rVV10": -2.82, "rev-vdW-DF2": -2.24, "RPBE-D3": -2.75, "HSE06-D3": -2.83, "ωB97M-V": -2.98}], "agreement": {"margin": 0.05, "all methods": {"on_each_member's_sign": {"agree": 4, "disagree": 0}, "on_each_pair's_order": {"agree": 6, "disagree": 0}}, "rev-vdW-DF2 against r²SCAN+rVV10": {"on_each_member's_sign": {"agree": 4, "disagree": 0}, "on_each_pair's_order": {"agree": 6, "disagree": 0}, "mean_difference": 0.535, "mean_absolute_difference_as_percent_of_the_mean_size": 17.1, "mean_absolute_difference_in_changes_between_members_as_percent_of_their_mean_size": 14.5}, "RPBE-D3 against r²SCAN+rVV10": {"on_each_member's_sign": {"agree": 4, "disagree": 0}, "on_each_pair's_order": {"agree": 6, "disagree": 0}, "mean_difference": 0.133, "mean_absolute_difference_as_percent_of_the_mean_size": 4.2, "mean_absolute_difference_in_changes_between_members_as_percent_of_their_mean_size": 19.7}, "HSE06-D3 against r²SCAN+rVV10": {"on_each_member's_sign": {"agree": 4, "disagree": 0}, "on_each_pair's_order": {"agree": 6, "disagree": 0}, "mean_difference": -0.075, "mean_absolute_difference_as_percent_of_the_mean_size": 3.4, "mean_absolute_difference_in_changes_between_members_as_percent_of_their_mean_size": 23.0}, "ωB97M-V against r²SCAN+rVV10": {"on_each_member's_sign": {"agree": 4, "disagree": 0}, "on_each_pair's_order": {"agree": 6, "disagree": 0}, "mean_difference": -0.108, "mean_absolute_difference_as_percent_of_the_mean_size": 3.4, "mean_absolute_difference_in_changes_between_members_as_percent_of_their_mean_size": 7.6}}}]}